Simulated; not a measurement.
{"formula": "K2CrTe3O12", "space_group": "C2/m", "property": "effective masses", "method": {"name": "r²SCAN without spin–orbit coupling or phonons, as the bare bands' conductivity masses, averaged over each edge's carriers at 300 K", "program": "The DFT code and BoltzTraP2 26.3.1", "known_error": "We have no test on magnets or on bands as narrow as its holes', whose masses depend strongly on the functional, and whose real carriers often hop as small polarons."}, "notes": ["A carrier's mass is the harmonic mean over directions.", "The distance to the next band is the least at one k-point, among the states within 0.1 eV of the edge.", "The moments are held in their order, which a real crystal may have lost at 300 K. Another order, even of nearly the same energy, can halve or double a heavy mass.", "Values are capped at 50 mₑ. A heavier mass is only rough, and the interpolation's noise can make it far too light.", "The remaining notes are on the crystal's structure and ground state.", "r²SCAN can choose the wrong magnetic order, or give one to a crystal that really has none."], "caution": "Some of these results are doubtful; see the notes after them.", "values": {"electron_mass_mₑ": 1.7, "electron_masses_by_direction_mₑ": {"along a": 0.84, "along b": 2.0, "normal to the ab plane": 45}, "electron_density_of_states_mass_mₑ": 2.1, "effective_density_of_conduction_states_at_300_K_per_cm3": 7.8e+19, "distance_to_the_next_conduction_band_of_its_spin_eV": 1.35, "hole_mass_mₑ": 4.9, "hole_masses_by_direction_mₑ": {"at 2° from a": 3.3, "along b": 3.3, "at 2° from the normal to the ab plane": "over 50"}, "hole_density_of_states_mass_mₑ": 4.7, "effective_density_of_valence_states_at_300_K_per_cm3": 2.6e+20, "distance_to_the_next_valence_band_of_its_spin_eV": 0.25}, "structure": {"cell": {"a": 12.056, "b": 7.138, "c": 7.046, "beta": 124}, "sites": [["K", "4i", 0.361, 0, 0.6238], ["Cr", "2a", 0, 0, 0], ["Te", "2c", 0, 0, 0.5], ["Te", "4e", 0.25, 0.25, 0], ["O", "4i", 0.0692, 0, 0.3211], ["O", "4i", 0.3273, 0, 0.0667], ["O", "8j", 0.1258, 0.1893, 0.072], ["O", "8j", 0.1288, 0.1989, 0.6756]], "relaxed_in": "r²SCAN", "starting_structure": "a guess, made by putting other elements into another crystal's structure, and relaxing or resizing it with learned potentials"}, "ground_state": {"method": "r²SCAN", "program": "dft", "energy_above_hull_meV_per_atom": 0, "magnetic_order": "antiferromagnetic"}, "notes_on_the_results": {"notes": ["Holes: 3.32 mₑ at 2° from a, 3.34 along b and 93 at 2° from the normal to the ab plane, with a harmonic mean of 4.90. Their density-of-states mass, with all bands and valleys, is 4.73 mₑ. At the edge's own wavevector, the next band of its spin lies 0.33 eV lower. Among the states within 0.1 eV of the edge, that vertical distance falls to about 0.25 eV.", "The gap of these bands, 0.41 eV, is well under HSE06's, 2.32, but HSE06 can overstate the gaps of such compounds, so either may be the nearer.", "The real crystal may be a metal, without these band edges.", "The magnetic cell is twice as large as the crystal's primitive cell. That folds the bands, so the next band can be the same one, brought from another wavevector.", "The remaining notes are on the crystal's structure and ground state.", "The crystal's relaxation began in space group C2 with 18 atoms in the primitive cell, and ended within 0.03 Å of the higher symmetry of space group C2/m.", "Without a U, the gap in r²SCAN of a compound with moments on an open d shell can be several times too narrow."]}, "run_times": {"this_property": ["r²SCAN single point with band energies, 5 runs (36 atoms, 81 k-points, spin-polarised): from 90 s (bands at 34 k-points) to 6.8 min (bands at 320 k-points) on 16 vCPUs (Intel Xeon), summing to 20 min.", "BoltzTraP2, band interpolation and Boltzmann transport (36 atoms, 6 bands, 377 irreducible k-points): 3 s on 4 vCPUs (AMD EPYC).", "Together these used 5.4 vCPU-hours."]}}